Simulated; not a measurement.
{"formula": "FrGaS2", "space_group": "C2/c", "property": "band gap", "method": {"name": "HSE06, without phonons or spin–orbit coupling, but for the values that name the coupling", "program": "dft", "known_error": "In our tests on crystals other than halides to which it gave 4 to 6 eV, HSE06 missed 14 measured band gaps by 0.4 eV on average, nearly always too narrow, and 28 edges of absorption by as much, either way."}, "notes": ["HSE06's band edges were sought on its k-mesh, at points where the ground state's bands lie at or near their edges, and where its own levels pointed to a narrower gap. So a place that symmetry doesn't fix is usually taken from those bands, and is only rough.", "The change that spin–orbit coupling makes to the gap is from HSE06 made self-consistent with it.", "Coordinates of k are in the reciprocal axes of the conventional cell.", "The remaining notes are on the crystal's structure and ground state.", "Nearly all the compounds of Fr from which the hull is built are copies of like elements' compounds, so a missing competing phase is likelier than usual."], "structure": {"cell": {"a": 7.41, "b": 12.411, "c": 5.924, "beta": 113.16}, "sites": [["Fr", "4e", 0, 0.1454, 0.25], ["Ga", "4e", 0, 0.5026, 0.25], ["S", "8f", 0.1798, 0.4003, 0.0926]], "relaxed_in": "r²SCAN+rVV10", "starting_structure": "a guess, made by putting other elements into another crystal's structure, with its cell estimated from like compounds, by learned potentials and a fit to DFT's volumes"}, "values": {"band_gap_eV": 4.15, "gap_type": "indirect, but nearly direct", "valence_top_at": "near k = (0, 0.53, 0)", "conduction_bottom_at": "Γ", "least_direct_gap_eV": 4.16, "least_direct_gap_at": "Γ", "band_gap_with_spin_orbit_eV": 4.14, "least_direct_gap_with_spin_orbit_eV": 4.15}, "ground_state": {"method": "r²SCAN+rVV10", "program": "dft", "energy_above_hull_meV_per_atom": 0, "band_gap_eV": 3.55, "band_gap_with_spin_orbit_eV": 3.55, "magnetic_order": "none"}, "notes_on_the_results": {"notes": ["At their nearest, the two edges' k-points lie 0.27 Å⁻¹ apart."]}, "run_times": {"this_property": ["HSE06 single point with band energies, 2 runs (8 atoms): 6 s (20 k-points, bands at 1 k-point) and 9 s (24 k-points, bands at 6 k-points) on 16 vCPUs.", "HSE06+SOC single point with band energies (8 atoms, 20 k-points, bands at 1 k-point): 2.5 min on 32 vCPUs (AMD EPYC).", "Together these used 84 vCPU-minutes."]}}